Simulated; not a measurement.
{"formula": "Fe9Rh7", "space_group": "Pm-3m", "property": "Bader charges", "method": {"name": "r²SCAN, with Bader's analysis of the density", "program": "our DFT code", "known_error": "In our tests on over 100 crystals, our DFT code's and VASP's mean charges of an element differed by 0.01 e in the median, and by about 0.3 e at most, in perchlorates, where our DFT code's match a calculation with all the electrons."}, "notes": ["Sites are numbered by element in the order of the structure's list, and are given only where an element's atoms differ by 0.05 e or more.", "A Bader charge is not an oxidation state: in a salt it's usually smaller, and in an alloy it also counts how the atoms share the space.", "Our own script averages the atoms' charges, and gives any maximum of the density on a bond between two like atoms of a non-metal or metalloid to those atoms.", "Electrons between the atoms, as in an electride, count as an atom's unless the density has a maximum there.", "The remaining notes are on the crystal's structure and ground state.", "r²SCAN can give a metal moments that are too large, or that the real one lacks, and can choose the wrong order."], "caution": "The crystal's structure or ground state is in some doubt; see the notes after the results.", "values": {"mean_charges_e": {"Fe": 0.54, "Rh": -0.7}, "charges_of_unlike_sites_e": {"Fe1": 0.12, "Fe2": 0.59, "Rh1": -0.63, "Rh2": -0.67, "Rh3": -0.75}, "mean_basin_volumes_Å3": {"Fe": 10.7, "Rh": 16.5}}, "structure": {"cell": {"a": 5.96}, "sites": [["Fe", "1a", 0, 0, 0], ["Fe", "8g", 0.2473, 0.2473, 0.2473], ["Rh", "1b", 0.5, 0.5, 0.5], ["Rh", "3c", 0, 0.5, 0.5], ["Rh", "3d", 0.5, 0, 0]], "relaxed_in": "r²SCAN", "starting_structure": "a guess, made by putting other elements into another crystal's structure, and relaxing or resizing it with learned potentials"}, "ground_state": {"method": "r²SCAN", "program": "our DFT code", "energy_above_hull_meV_per_atom": 0, "magnetic_order": "ferromagnetic"}, "notes_on_the_results": {"notes": ["The remaining notes are on the crystal's structure and ground state.", "The ground state leaves out spin–orbit coupling, which is strong on Rh, and can change or remove the moments, and with them the order and any gap."]}, "run_times": {"this_property": ["Our DFT code, r²SCAN single point with Bader charges (16 atoms, 500 k-points, spin-polarised): 22 s on 16 vCPUs (AMD EPYC)."]}}